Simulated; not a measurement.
{"material": "Cmcm NaAlF₄(010) on Ia-3 In₂O₃(110)", "family": "junctions of semiconductors and insulators", "design": {"substrate": "In2O3", "film": "NaAlF4", "fit": 1}, "method": "One abrupt interface between two stoichiometric slabs in vacuum, at 0 K, with the film strained to the substrate. Indices are on the axes of each space group's standard setting. Each crystal was relaxed beforehand in r²SCAN+rVV10 in VASP. The learned potential PET-MAD ranked its faces and endings, and with D3 chose the arrangement, and but for magnetic metals and some other magnets set the film's thinning and inner displacements and each slab's far face, which DFT holds as they are. r²SCAN+rVV10 in our DFT code (PAW, 480 eV, dipole correction) relaxed up to 6 Å on each side of the interface, and the same atoms of each slab alone, for up to three pairs of endings. The values are those of the pair with the highest work of separation less the cost of its two cuts, which is the potential's less what the bare slabs gain in DFT. Band edges are those of the unstrained bulk crystals in HSE06, plus any spin–orbit shift from r²SCAN in VASP, lined up by the atoms' potentials in each slab's middle, and followed to the interface along any field there.", "check_against_measurements": {"summary": "The valence offsets were compared with published measurements on 103 pairs, whatever face was measured, and the conduction offsets on 40, many of them derived from measured gaps. They were 0.91 and 0.93 eV off (root mean square). Half of the valence offsets were within 0.38 eV, but 19 missed by over 1 eV, and the worst by 3.9 eV. Sorted afterwards, those with a face that is said to be made neutral by a partly filled plane, or with a warning of a field, did no better than predicting no change, and those with a gap of over 6 eV were about 1.2 eV off. The work and the dipole are unchecked. About a fifth of the library was added after this comparison: most of its magnets, ordered alloys and semimetals, every crystal of over 24 atoms, and those with Pr, Nd or a noble gas.", "properties": {"valence offset": {"bar": "missed, with a mean error in a change of 0.92 eV, against a bar of 0.35 and 1.76 for predicting no change", "least_change_taken_as_resolved": "0.95 eV"}, "conduction offset": {"bar": "missed, with a mean error in a change of 0.70 eV, against a bar of 0.35 and 1.42 for predicting no change", "least_change_taken_as_resolved": "0.95 eV"}}}, "known_limit": "Our DFT code often warns that a k-mesh, which is shifted off Γ, lacks the crystal's symmetry. For 107 bulk crystals with that warning, the HSE06 gaps were within 0.1 eV of VASP's. Its effect on the slabs is untested.", "warnings": ["Only those faces of In₂O₃ that have small cells were tried, so it may have one of lower energy.", "Nothing tests how far the two crystals would react in time, or whether this interface could be grown. Other faces, endings or oxygen contents can give very different values."], "substrate": {"formula": "In2O3", "space_group": "Ia-3", "lattice_lengths_A": [10.15, 10.15, 10.15], "face": "(110)", "cells_in_the_ending": 1, "outer_planes_before_relaxing": "InO₃, In₃O₂ at 0.4 Å, O at 0.6 Å, In₃O₃ at 2.0 Å", "on_the_relaxed_bare_face": "each element's outermost atom lies at a depth of 0.0 Å for O and 0.3 Å for In", "hse06_gap_eV": 2.6, "r2scan_rvv10_gap_without_spin_orbit_coupling_eV": 1.61, "spin_orbit_coupling_included": true, "bare_ionisation_energy_eV": 7.14, "bare_electron_affinity_eV": 4.54}, "film": {"formula": "NaAlF4", "space_group": "Cmcm", "lattice_lengths_A": [3.606, 14.765, 5.215], "face": "(010)", "cells_in_the_ending": 1, "outer_planes_before_relaxing": "Na, F₂ at 0.4 Å, AlF at 1.6 Å, F₂ at 2.9 Å", "on_the_relaxed_bare_face": "each element's outermost atom lies at a depth of 0.0 Å for Na, 0.1 Å for F and 1.3 Å for Al", "note": "The lattice lengths are the unstrained crystal's, and the bare levels the strained film's.", "hse06_gap_eV": 9.29, "r2scan_rvv10_gap_without_spin_orbit_coupling_eV": 7.71, "spin_orbit_coupling_included": false, "bare_ionisation_energy_eV": 9.4, "bare_electron_affinity_eV": 0.11}, "fit": "4 cells of NaAlF₄(010) on 1 of In₂O₃(110), with [201] along [1-1-1], in 72.9 Å² and 264 atoms; the film is strained by −0.5% and −2.7% in the plane and +1.2% along its normal", "values": {"valence_offset_eV": -3.32, "conduction_offset_eV": 3.37, "work_of_separation_J_per_m2": 1.13, "shortest_distance_across_A": 2.21, "interface_dipole_eV": -1.06, "alignment": "straddling (type I), with the lower conduction edge in In₂O₃ and the higher valence edge in In₂O₃"}, "standard_errors": {"work_of_separation_J_per_m2": 0.01, "valence_offset_eV": 0.01, "conduction_offset_eV": 0.01, "interface_dipole_eV": 0.01, "shortest_distance_across_A": 0.01}, "definitions": {"valence_offset_eV": "The film's valence edge less the substrate's.", "conduction_offset_eV": "The film's conduction edge less the substrate's.", "work_of_separation_J_per_m2": "The energy to part the interface into two relaxed slabs, with the film still strained.", "shortest_distance_across_A": "The shortest distance between an atom of the substrate and one of the film.", "interface_dipole_eV": "How far joining raises the film's levels against the substrate's, from where a common vacuum level puts them.", "standard_errors": "Rough allowances for tied endings, a field in a slab, charge in r²SCAN's bands or a semimetal's gap on the k-mesh. They aren't statistical, and leave out the method's own error."}, "search": ["the learned potential PET-MAD, with D3's dispersion, relaxed 32 placings of 2 pairs of endings, and has a work of separation of 1.14 J/m² for this one", "In₂O₃ ends, before relaxing and in one cell of its face, in InO₃, In₃O₂ at 0.4 Å, O at 0.6 Å, In₃O₃ at 2.0 Å", "NaAlF₄ ends, before relaxing and in one cell of its face, in Na, F₂ at 0.4 Å, AlF at 1.6 Å, F₂ at 2.9 Å"], "other_endings": ["in the same DFT with In₂O₃ ending in In₃O₃, InO₃ at 0.4 Å, InO₃ at 1.8 Å, In₃O₂ at 2.1 Å, which ranks 0.01 J/m² behind: valence offset −3.33 eV, conduction offset +3.36 eV, dipole −1.04 eV and work of separation 1.12 J/m², with a bare ionisation energy of 7.11 eV for In₂O₃ and Na–O nearest across (its joined cell's furthest atom, of F, moved 0.44 Å)", "another pair of endings ties with the first, in this ranking or in the potential's alone, so its values could have come first"], "bonding": "shortest distance across 2.21 Å (Na–O, the film's atom first); contacts within 1.17 times their covalent radii and 0.7 Å of both atoms' shortest: Na–O 8.2 per nm² at 2.21–2.34 Å, F–In 1.4 per nm² at 2.33 Å", "structure": {"cell_A": [[8.79, 0.0, 0.0], [-2.93, 8.288, 0.0], [0.0, 0.0, 56.0]], "symbols": "In O O O In In O O O In O O In O In In O In O O In O O O In In O O O In O O In O In In O In O O In O O O In In O O O In O O In O In In O In O O In O O O In In O O O In O O In O In In O In O O In O O O In In O O O In O O In O In In O In O O In O O O In In O O O In O O In O In In O In O O Na F F Al F F F F Al F F Na Na F F Al F F F F Al F F Na Na F F Al F F F F Al F F Na Na F F Al F F F F Al F F Na Na F F Al F F F F Al F F Na Na F F Al F F F F Al F F Na Na F F Al F F F F Al F F Na Na F F Al F F F F Al F F Na Na F F Al F F F F Al F F Na Na F F Al F F F F Al F F Na Na F F Al F F F F Al F F Na Na F F Al F F F F Al F F Na", "substrate_atoms": 120, "positions_from_the_learned_potential_A": [[4.8, 3.09, 7.13], [0.32, 7.02, 6.91], [0.9, 1.31, 6.92], [5.42, 1.06, 7.02], [7.55, 1.3, 7.22], [1.69, 5.52, 7.18], [5.0, 7.52, 7.21], [6.85, 3.38, 7.16], [3.66, 4.84, 7.09], [-1.68, 7.5, 7.36], [0.86, 4.15, 8.5], [3.6, 2.32, 8.65], [4.21, 0.16, 8.53], [6.55, 5.87, 8.79], [1.47, 2.08, 8.83], [4.42, 6.23, 8.77], [2.29, 6.6, 8.93], [-1.25, 4.02, 9.08], [-0.66, 1.9, 9.22], [2.13, 0.01, 9.19], [1.68, 5.04, 10.42], [5.02, 7.53, 10.48], [5.0, 0.76, 10.47], [3.89, 4.95, 10.49], [4.2, 2.84, 10.68], [-1.66, 6.98, 10.64], [6.28, 3.26, 10.75], [1.97, 2.92, 10.81], [-0.42, 5.16, 10.8], [7.11, 1.17, 10.91], [-0.69, 8.17, 12.11], [1.97, 6.18, 12.17], [4.2, 6.35, 12.19], [-0.43, 2.22, 12.37], [-1.47, 4.14, 12.43], [4.4, 0.0, 12.43], [6.29, 6.06, 12.5], [1.66, 1.93, 12.67], [3.89, 2.11, 12.69], [6.55, 0.11, 12.76], [-1.27, 7.11, 13.99], [6.29, 3.13, 14.06], [3.89, 5.39, 14.07], [-0.43, 5.05, 14.13], [1.66, 5.46, 14.23], [7.52, 1.31, 14.23], [1.97, 3.35, 14.33], [0.85, 7.53, 14.39], [0.85, 0.76, 14.39], [4.2, 3.25, 14.47], [3.78, 8.29, 15.7], [-2.24, 6.44, 15.76], [7.13, 4.28, 15.78], [3.62, 1.74, 15.96], [4.4, 6.22, 16.02], [1.47, 2.07, 16.02], [-0.69, 2.41, 16.08], [1.66, 8.15, 16.26], [2.24, 5.99, 16.28], [5.01, 4.15, 16.34], [7.52, 0.9, 17.57], [2.08, 3.39, 17.65], [-0.85, 4.9, 17.66], [0.96, 0.79, 17.72], [-1.66, 6.97, 17.81], [4.2, 2.83, 17.81], [0.43, 7.38, 17.91], [4.9, 7.04, 17.97], [5.43, 1.02, 17.98], [1.27, 5.32, 18.06], [5.17, 4.03, 19.29], [7.83, 2.04, 19.35], [1.27, 2.21, 19.37], [2.5, 6.37, 19.55], [4.4, 0.0, 19.61], [-1.47, 4.14, 19.61], [3.36, 1.92, 19.67], [4.59, 6.08, 19.85], [-1.97, 6.25, 19.87], [0.69, 4.26, 19.93], [4.59, 2.97, 21.16], [0.43, 7.27, 21.24], [0.96, 1.24, 21.24], [5.43, 0.9, 21.3], [7.52, 1.31, 21.4], [1.66, 5.46, 21.4], [4.9, 7.49, 21.5], [6.71, 3.39, 21.56], [3.78, 4.9, 21.57], [-1.66, 7.39, 21.64], [0.84, 4.17, 22.87], [3.6, 2.3, 22.92], [4.18, 0.14, 22.93], [6.56, 5.87, 23.14], [1.46, 2.08, 23.16], [4.41, 6.21, 23.19], [2.25, 6.56, 23.25], [-1.26, 4.0, 23.43], [8.1, 1.86, 23.47], [2.07, 0.0, 23.53], [1.68, 5.08, 24.76], [5.06, 7.54, 24.81], [5.01, 0.78, 24.76], [3.89, 4.94, 24.87], [4.19, 2.83, 24.97], [-1.66, 6.96, 25.03], [6.3, 3.2, 25.1], [1.95, 2.94, 25.08], [-0.41, 5.18, 25.18], [7.14, 1.17, 25.27], [-0.72, 8.14, 26.51], [2.01, 6.17, 26.57], [4.17, 6.4, 26.5], [-0.37, 2.34, 26.81], [-1.46, 4.14, 26.71], [1.45, 8.27, 26.68], [6.18, 5.85, 26.83], [1.68, 1.86, 26.85], [3.79, 2.08, 26.98], [6.49, 0.09, 27.0], [5.91, 5.25, 49.09], [5.19, 1.12, 49.05], [6.63, 3.16, 49.03], [2.97, 4.21, 47.81], [4.43, 3.17, 47.73], [6.63, 3.16, 46.49], [5.16, 1.09, 46.51], [5.9, 5.24, 45.27], [-1.42, 4.21, 45.21], [-0.71, 5.21, 43.94], [6.66, 3.2, 43.94], [4.44, 3.17, 43.55], [-1.42, 4.21, 41.97], [3.73, 2.17, 41.58], [5.15, 4.18, 41.58], [4.44, 3.17, 40.31], [5.9, 2.13, 40.26], [5.17, 4.21, 39.02], [3.7, 2.14, 39.02], [-1.43, 4.21, 37.79], [5.9, 5.24, 37.74], [-2.18, 6.25, 36.47], [5.19, 4.24, 36.46], [5.9, 2.14, 36.08], [5.9, 5.24, 34.49], [5.19, 1.13, 34.11], [6.61, 3.14, 34.1], [2.97, 4.21, 32.83], [4.35, 3.05, 32.76], [6.45, 3.18, 31.44], [5.26, 0.85, 31.74], [6.09, 5.45, 30.36], [-1.41, 4.2, 30.23], [5.15, 7.49, 29.21], [3.95, 5.3, 28.88], [4.34, 3.07, 28.88], [0.05, 3.18, 49.09], [5.19, 7.34, 49.05], [0.77, 1.09, 49.03], [5.9, 2.14, 47.81], [7.36, 1.09, 47.73], [0.77, 1.09, 46.49], [5.16, 7.31, 46.51], [0.04, 3.17, 45.27], [1.51, 2.13, 45.21], [2.22, 3.14, 43.94], [0.8, 1.13, 43.94], [7.37, 1.1, 43.55], [1.51, 2.14, 41.97], [6.66, 0.1, 41.58], [-0.71, 2.1, 41.58], [7.37, 1.1, 40.31], [0.04, 0.06, 40.26], [-0.69, 2.13, 39.02], [6.63, 0.06, 39.02], [1.5, 2.13, 37.79], [0.04, 3.17, 37.74], [0.75, 4.17, 36.47], [-0.67, 2.17, 36.46], [0.04, 0.06, 36.08], [0.04, 3.17, 34.49], [5.19, 7.35, 34.11], [0.75, 1.07, 34.1], [5.9, 2.12, 32.83], [7.47, 1.25, 32.77], [0.87, 0.95, 31.5], [4.95, 7.32, 31.67], [-0.18, 2.85, 30.23], [1.5, 2.14, 30.29], [-0.5, 5.11, 29.0], [6.54, 3.44, 28.83], [7.48, 1.23, 28.64], [2.98, 7.32, 49.09], [2.26, 3.2, 49.05], [3.7, 5.24, 49.03], [0.04, 6.28, 47.81], [1.5, 5.24, 47.73], [3.7, 5.23, 46.49], [2.23, 3.16, 46.51], [2.97, 7.31, 45.27], [4.44, 6.28, 45.21], [5.15, 7.28, 43.94], [3.73, 5.28, 43.94], [1.51, 5.24, 43.55], [4.44, 6.28, 41.97], [0.8, 4.24, 41.58], [2.22, 6.25, 41.58], [1.51, 5.24, 40.31], [2.97, 4.21, 40.26], [2.24, 6.28, 39.02], [0.77, 4.21, 39.02], [4.43, 6.28, 37.79], [2.97, 7.32, 37.74], [6.61, 0.03, 36.47], [2.26, 6.31, 36.46], [2.97, 4.21, 36.08], [2.97, 7.32, 34.49], [2.26, 3.2, 34.11], [3.68, 5.21, 34.1], [0.04, 6.27, 32.82], [1.61, 5.39, 32.77], [3.8, 5.07, 31.45], [1.99, 3.26, 31.61], [2.79, 7.04, 30.29], [4.47, 6.3, 30.26], [5.4, 1.16, 29.33], [0.74, 7.63, 28.92], [1.67, 5.5, 28.71], [2.98, 1.11, 49.09], [-0.67, 5.27, 49.05], [0.77, 7.31, 49.03], [0.04, 0.06, 47.81], [-1.43, 7.31, 47.73], [0.77, 7.31, 46.49], [-0.7, 5.24, 46.51], [2.97, 1.1, 45.27], [4.44, 0.06, 45.21], [5.15, 1.07, 43.94], [0.8, 7.35, 43.94], [-1.42, 7.32, 43.55], [4.44, 0.06, 41.97], [-2.13, 6.31, 41.58], [2.22, 0.03, 41.58], [-1.43, 7.32, 40.31], [0.04, 6.28, 40.26], [2.24, 0.06, 39.02], [-2.16, 6.28, 39.02], [4.43, 0.06, 37.79], [2.97, 1.1, 37.74], [3.68, 2.1, 36.47], [2.26, 0.1, 36.46], [0.04, 6.28, 36.08], [2.97, 1.1, 34.49], [-0.67, 5.28, 34.11], [0.75, 7.28, 34.1], [0.03, 0.05, 32.83], [-1.51, 7.18, 32.77], [0.58, 7.34, 31.47], [-0.55, 5.04, 31.58], [3.16, 1.4, 30.43], [4.46, 0.1, 30.32], [2.04, 3.31, 29.06], [1.12, 1.04, 28.95], [-1.53, 7.13, 28.45]], "relaxed_positions_A": [[4.8, 3.09, 7.13], [0.32, 7.02, 6.91], [0.9, 1.31, 6.92], [5.42, 1.06, 7.02], [7.55, 1.3, 7.22], [1.69, 5.52, 7.18], [5.0, 7.52, 7.21], [6.85, 3.38, 7.16], [3.66, 4.84, 7.09], [-1.68, 7.5, 7.36], [0.86, 4.15, 8.5], [3.6, 2.32, 8.65], [4.21, 0.16, 8.53], [6.55, 5.87, 8.79], [1.47, 2.08, 8.83], [4.42, 6.23, 8.77], [2.29, 6.6, 8.93], [-1.25, 4.02, 9.08], [-0.66, 1.9, 9.22], [2.13, 0.01, 9.19], [1.68, 5.04, 10.42], [5.02, 7.53, 10.48], [5.0, 0.76, 10.47], [3.89, 4.95, 10.49], [4.2, 2.84, 10.68], [-1.66, 6.98, 10.64], [6.28, 3.26, 10.75], [1.97, 2.92, 10.81], [-0.42, 5.16, 10.8], [7.11, 1.17, 10.91], [-0.69, 8.17, 12.11], [1.97, 6.18, 12.17], [4.2, 6.35, 12.19], [-0.43, 2.22, 12.37], [-1.47, 4.14, 12.43], [4.4, 0.0, 12.43], [6.29, 6.06, 12.5], [1.66, 1.93, 12.67], [3.89, 2.11, 12.69], [6.55, 0.11, 12.76], [-1.27, 7.11, 13.99], [6.29, 3.13, 14.06], [3.89, 5.39, 14.07], [-0.43, 5.05, 14.13], [1.66, 5.46, 14.23], [7.52, 1.31, 14.23], [1.97, 3.35, 14.33], [0.85, 7.53, 14.39], [0.85, 0.76, 14.39], [4.2, 3.25, 14.47], [3.78, 8.29, 15.7], [-2.24, 6.44, 15.76], [7.13, 4.28, 15.78], [3.62, 1.74, 15.96], [4.4, 6.22, 16.02], [1.47, 2.07, 16.02], [-0.69, 2.41, 16.08], [1.66, 8.15, 16.26], [2.24, 5.99, 16.28], [5.01, 4.15, 16.34], [7.52, 0.9, 17.57], [2.08, 3.39, 17.65], [-0.85, 4.9, 17.66], [0.96, 0.79, 17.72], [-1.66, 6.97, 17.81], [4.2, 2.83, 17.81], [0.43, 7.38, 17.91], [4.9, 7.04, 17.97], [5.43, 1.02, 17.98], [1.27, 5.32, 18.06], [5.17, 4.03, 19.29], [7.83, 2.04, 19.35], [1.27, 2.21, 19.37], [2.5, 6.37, 19.55], [4.4, 0.0, 19.61], [-1.47, 4.14, 19.61], [3.36, 1.92, 19.67], [4.59, 6.08, 19.85], [-1.97, 6.25, 19.87], [0.69, 4.26, 19.93], [4.59, 2.97, 21.16], [0.43, 7.27, 21.24], [0.96, 1.24, 21.24], [5.43, 0.9, 21.3], [7.52, 1.31, 21.4], [1.66, 5.46, 21.4], [4.9, 7.49, 21.5], [6.71, 3.39, 21.56], [3.78, 4.9, 21.57], [-1.66, 7.39, 21.64], [0.84, 4.17, 22.87], [3.6, 2.3, 22.91], [4.18, 0.14, 22.93], [6.56, 5.87, 23.14], [1.46, 2.08, 23.17], [4.41, 6.21, 23.19], [2.25, 6.56, 23.25], [-1.26, 4.0, 23.43], [8.1, 1.86, 23.47], [2.06, 0.0, 23.53], [1.68, 5.08, 24.76], [5.05, 7.54, 24.81], [5.01, 0.78, 24.76], [3.89, 4.94, 24.87], [4.19, 2.83, 24.97], [-1.67, 6.96, 25.03], [6.3, 3.2, 25.11], [1.95, 2.94, 25.08], [-0.41, 5.18, 25.18], [7.14, 1.17, 25.26], [-0.72, 8.14, 26.5], [2.02, 6.18, 26.57], [4.18, 6.4, 26.51], [-0.37, 2.34, 26.81], [-1.46, 4.14, 26.71], [1.45, 8.28, 26.68], [6.18, 5.85, 26.83], [1.68, 1.87, 26.85], [3.79, 2.08, 26.98], [6.49, 0.1, 26.99], [5.9, 5.25, 49.07], [5.18, 1.12, 49.03], [6.63, 3.16, 49.01], [2.97, 4.21, 47.79], [4.43, 3.16, 47.71], [6.62, 3.16, 46.47], [5.16, 1.09, 46.49], [5.9, 5.24, 45.24], [-1.43, 4.2, 45.19], [-0.72, 5.21, 43.92], [6.65, 3.2, 43.92], [4.43, 3.17, 43.53], [-1.43, 4.21, 41.95], [3.72, 2.17, 41.56], [5.14, 4.17, 41.56], [4.43, 3.17, 40.29], [5.9, 2.13, 40.24], [5.16, 4.21, 39.0], [3.7, 2.13, 39.0], [-1.43, 4.21, 37.77], [5.9, 5.24, 37.72], [-2.18, 6.25, 36.45], [5.19, 4.24, 36.44], [5.9, 2.13, 36.06], [5.9, 5.24, 34.47], [5.19, 1.13, 34.08], [6.61, 3.14, 34.08], [2.96, 4.21, 32.81], [4.35, 3.05, 32.74], [6.45, 3.18, 31.42], [5.26, 0.85, 31.71], [6.08, 5.45, 30.32], [-1.41, 4.19, 30.21], [5.14, 7.47, 29.17], [3.94, 5.29, 28.86], [4.33, 3.06, 28.89], [0.04, 3.18, 49.07], [5.18, 7.34, 49.03], [0.77, 1.09, 49.01], [5.9, 2.14, 47.79], [7.36, 1.09, 47.71], [0.76, 1.09, 46.47], [5.16, 7.31, 46.49], [0.04, 3.17, 45.24], [1.5, 2.13, 45.19], [2.21, 3.14, 43.92], [0.79, 1.13, 43.92], [7.36, 1.1, 43.53], [1.5, 2.13, 41.95], [6.65, 0.09, 41.56], [-0.72, 2.1, 41.56], [7.36, 1.1, 40.29], [0.04, 0.06, 40.24], [-0.7, 2.13, 39.0], [6.63, 0.06, 39.0], [1.5, 2.13, 37.77], [0.04, 3.17, 37.72], [0.75, 4.17, 36.45], [-0.67, 2.17, 36.44], [0.04, 0.06, 36.06], [0.04, 3.17, 34.47], [5.19, 7.35, 34.08], [0.75, 1.07, 34.08], [5.9, 2.12, 32.81], [7.47, 1.24, 32.75], [0.87, 0.96, 31.49], [4.96, 7.33, 31.64], [-0.18, 2.85, 30.22], [1.5, 2.13, 30.27], [-0.5, 5.1, 28.97], [6.54, 3.43, 28.82], [7.48, 1.23, 28.64], [2.97, 7.32, 49.07], [2.25, 3.19, 49.03], [3.7, 5.24, 49.01], [0.04, 6.28, 47.79], [1.5, 5.24, 47.71], [3.69, 5.23, 46.47], [2.23, 3.16, 46.49], [2.97, 7.31, 45.24], [4.43, 6.28, 45.19], [5.14, 7.28, 43.92], [3.72, 5.27, 43.92], [1.5, 5.24, 43.53], [4.43, 6.28, 41.95], [0.79, 4.24, 41.56], [2.21, 6.25, 41.56], [1.5, 5.24, 40.29], [2.97, 4.21, 40.24], [2.23, 6.28, 39.0], [0.77, 4.21, 39.0], [4.43, 6.28, 37.77], [2.97, 7.31, 37.72], [6.61, 0.03, 36.45], [2.26, 6.31, 36.44], [2.97, 4.21, 36.06], [2.97, 7.31, 34.47], [2.26, 3.2, 34.08], [3.68, 5.21, 34.08], [0.03, 6.27, 32.8], [1.6, 5.39, 32.75], [3.8, 5.07, 31.44], [2.0, 3.26, 31.58], [2.79, 7.04, 30.27], [4.46, 6.3, 30.24], [5.39, 1.14, 29.3], [0.74, 7.61, 28.91], [1.67, 5.48, 28.7], [2.97, 1.11, 49.07], [-0.68, 5.27, 49.03], [0.77, 7.31, 49.01], [0.04, 0.06, 47.79], [-1.43, 7.31, 47.71], [0.76, 7.31, 46.47], [-0.7, 5.24, 46.49], [2.97, 1.1, 45.24], [4.43, 0.06, 45.19], [5.14, 1.07, 43.92], [0.79, 7.35, 43.92], [-1.43, 7.31, 43.53], [4.43, 0.06, 41.95], [-2.14, 6.31, 41.56], [2.21, 0.03, 41.56], [-1.43, 7.32, 40.29], [0.04, 6.28, 40.24], [2.23, 0.06, 39.0], [-2.16, 6.28, 39.0], [4.43, 0.06, 37.77], [2.97, 1.1, 37.72], [3.68, 2.1, 36.45], [2.26, 0.1, 36.44], [0.04, 6.28, 36.06], [2.97, 1.1, 34.47], [-0.67, 5.27, 34.08], [0.75, 7.28, 34.08], [0.03, 0.05, 32.81], [-1.51, 7.18, 32.75], [0.58, 7.35, 31.45], [-0.56, 5.05, 31.55], [3.15, 1.4, 30.4], [4.46, 0.1, 30.3], [2.03, 3.29, 29.02], [1.1, 1.03, 28.94], [-1.53, 7.12, 28.45]], "largest_force_eV_per_A": 0.04}, "run_times": ["structure search with the learned potential PET-MAD and D3 (264 atoms): 812 s on 16 vCPUs (AMD EPYC).", "r²SCAN+rVV10 potentials and edges of a bulk crystal in our DFT code, 2 runs (12 to 40 atoms): 8 to 42 s each on 16 vCPUs (Intel Xeon).", "HSE06 band edges of a bulk crystal in our DFT code (40 atoms): 15 s on 60 vCPUs (AMD EPYC).", "HSE06 band edges of a bulk crystal in our DFT code (12 atoms): 6 s on 16 vCPUs (AMD EPYC).", "r²SCAN+rVV10 relaxation of a slab in our DFT code, 5 runs (120 to 264 atoms): 44 to 418 s each on 16 vCPUs (AMD EPYC).", "r²SCAN+rVV10 single point of a slab in our DFT code, 2 runs (264 atoms): 409 to 490 s each on 60 vCPUs (AMD EPYC, Intel Xeon).", "r²SCAN+rVV10 single point of a slab in our DFT code, 3 runs (120 to 144 atoms): 110 to 132 s each on 16 vCPUs (AMD EPYC)."]}